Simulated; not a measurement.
{"series": "Paramagnetic pairs with Mg on a site of Ti in rutile TiO₂, at the charge -1", "what_changes": "its partner (a small v is a vacancy)", "about": "These values are gathered from the members' own records, and the series may have further members that aren't given here. A pair of members is compared in the methods that have both. The methods disagree on it if two put it in opposite orders, each by more than any stated margin, and it's otherwise too close to tell if one is within that margin. Signs are counted likewise. A percentage is null where the mean size is within the margin. Agreement between methods doesn't show that they're right.", "quantities": [{"quantity": "the principal hyperfine coupling of ¹⁷O, for the shell and along the axis where it's largest in HSE06, in MHz", "methods_and_checks": ["These are calculated by DFT in VASP, in HSE06, a dielectric-dependent PBE0, r²SCAN and PBEsol, all at HSE06's static structure, with no spin–orbit coupling. Even in the hybrids, a small isotropic part can be off by tens of per cent or more for that reason, as each record's tests on radicals show. Each cell has one k-point. For the same spin density a coupling goes as 1/S. Against measured couplings, HSE06's median error in size was 7% for nuclei other than transition-metal guests' own, which passed our check, and 39% for those, which missed it: d³ and d⁵ ions were too small, and the d⁷ and d⁸ ions of Co, Ni and Cu too large."], "members": [{"member": "Mg_Ti, S = 1/2", "note": "never the lowest charge", "HSE06": -212.0, "DD-PBE0": -193.0, "r²SCAN": -221.0, "PBEsol": -160.0}, {"member": "v_O, S = 1/2", "note": "the PAW file's error in its metal's a is large", "HSE06": 8.06, "DD-PBE0": 7.46, "r²SCAN": 5.06, "PBEsol": 5.11}], "agreement": {"margin": 1.0, "all methods": {"on_each_member's_sign": {"agree": 2, "disagree": 0}, "on_each_pair's_order": {"agree": 1, "disagree": 0}}, "DD-PBE0 against HSE06": {"on_each_member's_sign": {"agree": 2, "disagree": 0}, "on_each_pair's_order": {"agree": 1, "disagree": 0}, "mean_difference": 9.2, "mean_absolute_difference_as_percent_of_the_mean_size": 8.9, "mean_absolute_difference_in_changes_between_members_as_percent_of_their_mean_size": 8.9}, "r²SCAN against HSE06": {"on_each_member's_sign": {"agree": 2, "disagree": 0}, "on_each_pair's_order": {"agree": 1, "disagree": 0}, "mean_difference": -6.0, "mean_absolute_difference_as_percent_of_the_mean_size": 5.5, "mean_absolute_difference_in_changes_between_members_as_percent_of_their_mean_size": 2.7}, "PBEsol against HSE06": {"on_each_member's_sign": {"agree": 2, "disagree": 0}, "on_each_pair's_order": {"agree": 1, "disagree": 0}, "mean_difference": 24.5, "mean_absolute_difference_as_percent_of_the_mean_size": 25.0, "mean_absolute_difference_in_changes_between_members_as_percent_of_their_mean_size": 25.0}}}, {"quantity": "the principal hyperfine coupling of ⁴⁷Ti, for the shell and along the axis where it's largest in HSE06, in MHz", "methods_and_checks": ["These are calculated by DFT in VASP, in HSE06, a dielectric-dependent PBE0, r²SCAN and PBEsol, all at HSE06's static structure, with no spin–orbit coupling. Even in the hybrids, a small isotropic part can be off by tens of per cent or more for that reason, as each record's tests on radicals show. Each cell has one k-point. For the same spin density a coupling goes as 1/S. Against measured couplings, HSE06's median error in size was 7% for nuclei other than transition-metal guests' own, which passed our check, and 39% for those, which missed it: d³ and d⁵ ions were too small, and the d⁷ and d⁸ ions of Co, Ni and Cu too large."], "members": [{"member": "Mg_Ti, S = 1/2", "note": "never the lowest charge", "HSE06": 1.38, "DD-PBE0": 1.26, "r²SCAN": 2.09, "PBEsol": 1.24}, {"member": "v_O, S = 1/2", "note": "the PAW file's error in its metal's a is large", "HSE06": 59.1, "DD-PBE0": 44.5, "r²SCAN": 25.4, "PBEsol": 23.8}], "agreement": {"margin": 1.0, "all methods": {"on_each_member's_sign": {"agree": 2, "disagree": 0}, "on_each_pair's_order": {"agree": 1, "disagree": 0}}, "DD-PBE0 against HSE06": {"on_each_member's_sign": {"agree": 2, "disagree": 0}, "on_each_pair's_order": {"agree": 1, "disagree": 0}, "mean_difference": -7.36, "mean_absolute_difference_as_percent_of_the_mean_size": 24.3, "mean_absolute_difference_in_changes_between_members_as_percent_of_their_mean_size": 25.1}, "r²SCAN against HSE06": {"on_each_member's_sign": {"agree": 2, "disagree": 0}, "on_each_pair's_order": {"agree": 1, "disagree": 0}, "mean_difference": -16.5, "mean_absolute_difference_as_percent_of_the_mean_size": 56.9, "mean_absolute_difference_in_changes_between_members_as_percent_of_their_mean_size": 59.6}, "PBEsol against HSE06": {"on_each_member's_sign": {"agree": 2, "disagree": 0}, "on_each_pair's_order": {"agree": 1, "disagree": 0}, "mean_difference": -17.7, "mean_absolute_difference_as_percent_of_the_mean_size": 58.6, "mean_absolute_difference_in_changes_between_members_as_percent_of_their_mean_size": 60.9}}}]}